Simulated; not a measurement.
{"series": "Substitutional Ru at the 1/2⟨111⟩ edge dislocation in bcc elements", "what_changes": "the host", "about": "These values are gathered from the members' own records, and the series may have further members that aren't given here. A pair of members is compared in the methods that have both. The methods disagree on it if two put it in opposite orders, each by more than any stated margin, and it's otherwise too close to tell if one is within that margin. Signs are counted likewise. A percentage is null where the mean size is within the margin. Agreement between methods doesn't show that they're right.", "quantities": [{"quantity": "the binding energy at the best place found, in eV (positive for attraction)", "methods_and_checks": ["Plane-wave PAW DFT, on periodic arrays of dislocations 1 to 4 nm apart. PBEsol relaxed the structures, or RPBE those of Fe, Co and Ni, and the other methods are single points. This kind of calculation narrowly missed its check against measurements. r²SCAN gave 9 of 13 bindings within a factor of 1.5 (median error 18%), while H in Al, N in Fe, O in Ta and Ag in Al were 36 to 70% too weak. Differences between like cases had 13 of 16 signs right, but a median error of 53%, where 50% was allowed. That covers only the hosts Al, Fe, Ni, Cu, Ag, Ta and W."], "members": [{"member": "Nb", "PBEsol": 0.12, "r²SCAN": 0.11, "RPBE": 0.13}, {"member": "Mo", "PBEsol": 0.9, "r²SCAN": 0.95, "RPBE": 0.86}, {"member": "Ta", "PBEsol": 0.22, "r²SCAN": 0.24, "RPBE": 0.25}, {"member": "W", "PBEsol": 1.25, "r²SCAN": 1.35, "RPBE": 1.21}], "agreement": {"margin": 0.03, "all methods": {"on_each_member's_sign": {"agree": 4, "disagree": 0}, "on_each_pair's_order": {"agree": 6, "disagree": 0}}, "r²SCAN against PBEsol": {"on_each_member's_sign": {"agree": 4, "disagree": 0}, "on_each_pair's_order": {"agree": 6, "disagree": 0}, "mean_difference": 0.04, "mean_absolute_difference_as_percent_of_the_mean_size": 7.2, "mean_absolute_difference_in_changes_between_members_as_percent_of_their_mean_size": 8.8}, "RPBE against PBEsol": {"on_each_member's_sign": {"agree": 4, "disagree": 0}, "on_each_pair's_order": {"agree": 6, "disagree": 0}, "mean_difference": -0.01, "mean_absolute_difference_as_percent_of_the_mean_size": 4.8, "mean_absolute_difference_in_changes_between_members_as_percent_of_their_mean_size": 6.4}}}]}